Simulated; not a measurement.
{"formula": "CmMnSbO", "space_group": "P4/nmm", "property": "orbital make-up of the electronic states", "method": {"name": "r²SCAN, with Löwdin's projections of the states", "program": "our DFT code", "known_error": "In our tests on 61 crystals, our DFT code and VASP agreed within 0.05 eV on a centre and 1 point on a share nine times in ten, but another choice of orbitals often changes a share by 10 to 60% of itself, and typically moves a centre by 0.1 eV, or by 0.3 for an early metal's d and 0.7 for a metal's p."}, "notes": ["Our DFT code projects the states on free atoms' orbitals, made orthogonal by Löwdin's method, and our own script averages over energy, so counts and shares are approximate.", "A shell's centre is the mean energy of the middle 80% of its filled states, over all its element's atoms, and its marks are the means around their 10% and 90% points. Its count includes its share of the bonds, so a formally empty shell has one too.", "What a shell has below the lowest energy that is counted, as in the 2s bands of N, O and F, is left out, so its count can be short.", "Energies are from the valence-band top, and states are counted down to −12 eV, or −17 for Sb 5s. A shell may have gaps between its marks, so its centre is a mean and needn't be a level. Weight in a distant band can pull a mark far out, and the centre too.", "In reality the 5f states of Cm are much changed by spin–orbit coupling and by correlation, which are left out, so their figures are only a rough guide.", "The shares of the highest filled and the lowest empty state are means over any states that are degenerate with them. Those within 0.3 eV can differ, since a flatter band nearby can outweigh that state.", "The rest of the states lies in shells that aren't named, such as most elements' outer s, or in no orbital, as between the atoms. Most metals' empty p shells aren't projected on, so their neighbours' counts and shares take in part of that weight.", "The d shell of Cm is wide enough to take in part of the neighbours' states, so its weight in the filled states can be too high.", "These states are calculated without spin–orbit coupling, which would split Sb 5p.", "The remaining notes are on the crystal's structure and ground state.", "Nearly all the compounds of Cm from which the hull is built are copies of like elements' compounds, so a missing competing phase is likelier than usual.", "r²SCAN can choose the wrong magnetic order, or give one to a crystal that really has none."], "caution": "The crystal's structure or ground state is in some doubt; see the notes after the results.", "structure": {"origin_choice": 2, "cell": {"a": 4.138, "c": 9.503}, "sites": [["Cm", "2c", 0.25, 0.25, 0.3833], ["Mn", "2a", 0.75, 0.25, 0], ["Sb", "2c", 0.25, 0.25, 0.8153], ["O", "2b", 0.75, 0.25, 0.5]], "relaxed_in": "r²SCAN", "starting_structure": "a guess, made by putting other elements into another crystal's structure, with its cell estimated from like compounds, by learned potentials and a fit to DFT's volumes"}, "values": {"filled_shells": {"Cm 6d": {"electrons_per_atom": 1.4, "centre_eV": -4.45, "lower_mark_eV": -7.6, "upper_mark_eV": -1.8}, "Cm 5f": {"electrons_per_atom": 7.1, "centre_eV": -3.19, "lower_mark_eV": -4.3, "upper_mark_eV": -2.6}, "Mn 3d": {"electrons_per_atom": 5.5, "centre_eV": -3.29, "lower_mark_eV": -4.3, "upper_mark_eV": -1.3}, "Sb 5s": {"electrons_per_atom": 1.6, "centre_eV": -9.57, "lower_mark_eV": -10.3, "upper_mark_eV": -6.0}, "Sb 5p": {"electrons_per_atom": 4.1, "centre_eV": -2.61, "lower_mark_eV": -4.8, "upper_mark_eV": -0.9}, "O 2p": {"electrons_per_atom": 4.8, "centre_eV": -4.63, "lower_mark_eV": -5.7, "upper_mark_eV": -2.6}}, "shares_within_0.3_eV_of_the_valence_band_top_percent": {"Sb 5p": 48, "Mn 3d": 39, "Cm 6d": 5, "Cm 5f": 2, "O 2p": 2, "the rest": 5}, "shares_within_0.3_eV_of_the_conduction_band_bottom_percent": {"Mn 3d": 62, "Cm 6d": 14, "Sb 5p": 2, "Cm 5f": 2, "O 2p": 1, "the rest": 19}, "shares_of_the_highest_filled_state_percent": {"Sb 5p": 51, "Mn 3d": 38, "Cm 6d": 5, "O 2p": 2, "Cm 5f": 1, "the rest": 3}, "shares_of_the_lowest_empty_state_percent": {"Mn 3d": 56, "Cm 6d": 19, "O 2p": 3, "Cm 5f": 2, "the rest": 20}}, "ground_state": {"method": "r²SCAN", "program": "our DFT code", "energy_above_hull_meV_per_atom": 0, "magnetic_order": "antiferromagnetic", "kind_of_order_is_decided_in_this_method": false}, "notes_on_the_results": {"notes": ["The remaining notes are on the crystal's structure and ground state.", "Without a U, the gap in r²SCAN of a compound with moments on an open d shell can be several times too narrow.", "Its orders lie further apart than couplings of spins could put them, mostly by their fillings of the 5f orbitals, so the order is in doubt."]}, "run_times": {"this_property": ["Our DFT code, r²SCAN single point with density of states (8 atoms, 147 k-points, 1,176-point k-mesh for the density of states, spin-polarised): 2.1 min on 16 vCPUs (Intel Xeon)."]}}